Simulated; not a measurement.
{"series": "Wet etching by F⁻, with 3 further water molecules: Si–GeH₃, with H or F on the centre", "what_changes": "the number of F groups on the centre", "about": "These values are gathered from the members' own records, and the series may have further members that aren't given here. A pair of members is compared in the methods that have both. The methods disagree on it if two put it in opposite orders, each by more than any stated margin, and it's otherwise too close to tell if one is within that margin. Signs are counted likewise. A percentage is null where the mean size is within the margin. Agreement between methods doesn't show that they're right.", "quantities": [{"quantity": "the free-energy barrier at 25 °C, in kJ/mol, as the largest rise from the separate reactants, their complex or an intermediate", "methods_and_checks": ["Each cluster is a free molecule, whose name gives the bond that breaks after a dash, or as atoms 1 and 2 of its SMILES, and one step's rate isn't a film's etch rate. The functionals' values are def2-TZVPD single points by PySCF 2.15.1, in SMD water unless another continuum is named, on B3LYP-D4's structures, which a learned potential proposed, and with B3LYP-D4's vibrations. Any CCSD(T) is Psi4 1.11's DLPNO, with MP2's correction to the basis limit and ωB97M-V's solvation. The separate reactants are the cluster alone, and the etchant with its waters, each at 1 mol/L but for water, which is pure. Every method's barrier is along the path whose top is the lowest found by ωB97M-V, though it may start from a minimum beside that path, and every method's highest free energy is on that same path, which needn't be the lowest by the other methods. These calculations missed their check against measurements. ωB97M-V's barriers are 13 kJ/mol (17%) off on average for molecules in water, and order 49 of 53 clearly different pairs rightly, but its differences are about as far off as the measured ones are large. Against films' etch rates it's 27 kJ/mol (30%) off for Si, Ge and their compounds, and 44 (54%) too low for metals' oxides. It orders only 24 of 35 clear pairs of films rightly, and wrongly makes nitride faster than silica in dilute HF, and Ge slower than Si in H₂O₂."], "members": [{"member": "SiH₃–GeH₃", "note": "Associative.", "ωB97M-V": 71.6, "PBE0-D3(BJ)": 76.6, "r²SCAN-D4": 67.0, "LC-ωPBE-D3(BJ)": 89.3, "CCSD(T)": 78.6, "ωB97M-V in C-PCM": 59.9}, {"member": "SiH₂F–GeH₃", "note": "Associative.", "ωB97M-V": 34.2, "PBE0-D3(BJ)": 41.3, "r²SCAN-D4": 33.2, "LC-ωPBE-D3(BJ)": 58.2, "CCSD(T)": 34.9, "ωB97M-V in C-PCM": 37.4}, {"member": "SiHF₂–GeH₃", "note": "Associative.", "ωB97M-V": 43.3, "PBE0-D3(BJ)": 48.0, "r²SCAN-D4": 40.6, "LC-ωPBE-D3(BJ)": 66.0, "CCSD(T)": 44.3, "ωB97M-V in C-PCM": 42.9}, {"member": "SiF₃–GeH₃", "note": "Associative.", "ωB97M-V": 51.3, "PBE0-D3(BJ)": 55.7, "r²SCAN-D4": 43.9, "LC-ωPBE-D3(BJ)": 74.2, "CCSD(T)": 51.5, "ωB97M-V in C-PCM": 52.5}], "agreement": {"margin": 4.0, "all methods": {"on_each_member's_sign": {"agree": 4, "disagree": 0}, "on_each_pair's_order": {"agree": 5, "disagree": 0, "too_close_to_tell": 1}}, "PBE0-D3(BJ) against ωB97M-V": {"on_each_member's_sign": {"agree": 4, "disagree": 0}, "on_each_pair's_order": {"agree": 6, "disagree": 0}, "mean_difference": 5.3, "mean_absolute_difference_as_percent_of_the_mean_size": 10.6, "mean_absolute_difference_in_changes_between_members_as_percent_of_their_mean_size": 7.0}, "r²SCAN-D4 against ωB97M-V": {"on_each_member's_sign": {"agree": 4, "disagree": 0}, "on_each_pair's_order": {"agree": 5, "disagree": 0, "too_close_to_tell": 1}, "mean_difference": -3.92, "mean_absolute_difference_as_percent_of_the_mean_size": 7.8, "mean_absolute_difference_in_changes_between_members_as_percent_of_their_mean_size": 17.6}, "LC-ωPBE-D3(BJ) against ωB97M-V": {"on_each_member's_sign": {"agree": 4, "disagree": 0}, "on_each_pair's_order": {"agree": 6, "disagree": 0}, "mean_difference": 21.8, "mean_absolute_difference_as_percent_of_the_mean_size": 43.6, "mean_absolute_difference_in_changes_between_members_as_percent_of_their_mean_size": 15.9}, "CCSD(T) against ωB97M-V": {"on_each_member's_sign": {"agree": 4, "disagree": 0}, "on_each_pair's_order": {"agree": 6, "disagree": 0}, "mean_difference": 2.22, "mean_absolute_difference_as_percent_of_the_mean_size": 4.4, "mean_absolute_difference_in_changes_between_members_as_percent_of_their_mean_size": 17.2}, "ωB97M-V in C-PCM against ωB97M-V": {"on_each_member's_sign": {"agree": 4, "disagree": 0}, "on_each_pair's_order": {"agree": 6, "disagree": 0}, "mean_difference": -1.92, "mean_absolute_difference_as_percent_of_the_mean_size": 8.2, "mean_absolute_difference_in_changes_between_members_as_percent_of_their_mean_size": 38.5}}}, {"quantity": "the path's highest free energy above the separate reactants at 25 °C, in kJ/mol", "methods_and_checks": ["Each cluster is a free molecule, whose name gives the bond that breaks after a dash, or as atoms 1 and 2 of its SMILES, and one step's rate isn't a film's etch rate. The functionals' values are def2-TZVPD single points by PySCF 2.15.1, in SMD water unless another continuum is named, on B3LYP-D4's structures, which a learned potential proposed, and with B3LYP-D4's vibrations. Any CCSD(T) is Psi4 1.11's DLPNO, with MP2's correction to the basis limit and ωB97M-V's solvation. The separate reactants are the cluster alone, and the etchant with its waters, each at 1 mol/L but for water, which is pure. Every method's barrier is along the path whose top is the lowest found by ωB97M-V, though it may start from a minimum beside that path, and every method's highest free energy is on that same path, which needn't be the lowest by the other methods. These calculations missed their check against measurements. ωB97M-V's barriers are 13 kJ/mol (17%) off on average for molecules in water, and order 49 of 53 clearly different pairs rightly, but its differences are about as far off as the measured ones are large. Against films' etch rates it's 27 kJ/mol (30%) off for Si, Ge and their compounds, and 44 (54%) too low for metals' oxides. It orders only 24 of 35 clear pairs of films rightly, and wrongly makes nitride faster than silica in dilute HF, and Ge slower than Si in H₂O₂."], "members": [{"member": "SiH₃–GeH₃", "ωB97M-V": 71.6, "PBE0-D3(BJ)": 76.6, "r²SCAN-D4": 67.0, "LC-ωPBE-D3(BJ)": 89.3, "CCSD(T)": 78.6, "ωB97M-V in C-PCM": 59.9}, {"member": "SiH₂F–GeH₃", "ωB97M-V": 32.3, "PBE0-D3(BJ)": 41.3, "r²SCAN-D4": 33.2, "LC-ωPBE-D3(BJ)": 58.2, "CCSD(T)": 34.9, "ωB97M-V in C-PCM": 37.4}, {"member": "SiHF₂–GeH₃", "ωB97M-V": 29.0, "PBE0-D3(BJ)": 39.5, "r²SCAN-D4": 26.7, "LC-ωPBE-D3(BJ)": 58.7, "CCSD(T)": 35.2, "ωB97M-V in C-PCM": 36.2}, {"member": "SiF₃–GeH₃", "ωB97M-V": 30.7, "PBE0-D3(BJ)": 38.2, "r²SCAN-D4": 28.5, "LC-ωPBE-D3(BJ)": 58.0, "CCSD(T)": 33.4, "ωB97M-V in C-PCM": 35.4}], "agreement": {"margin": 4.0, "all methods": {"on_each_member's_sign": {"agree": 4, "disagree": 0}, "on_each_pair's_order": {"agree": 3, "disagree": 0, "too_close_to_tell": 3}}, "PBE0-D3(BJ) against ωB97M-V": {"on_each_member's_sign": {"agree": 4, "disagree": 0}, "on_each_pair's_order": {"agree": 3, "disagree": 0, "too_close_to_tell": 3}, "mean_difference": 8.0, "mean_absolute_difference_as_percent_of_the_mean_size": 19.6, "mean_absolute_difference_in_changes_between_members_as_percent_of_their_mean_size": 13.9}, "r²SCAN-D4 against ωB97M-V": {"on_each_member's_sign": {"agree": 4, "disagree": 0}, "on_each_pair's_order": {"agree": 3, "disagree": 0, "too_close_to_tell": 3}, "mean_difference": -2.05, "mean_absolute_difference_as_percent_of_the_mean_size": 6.1, "mean_absolute_difference_in_changes_between_members_as_percent_of_their_mean_size": 12.8}, "LC-ωPBE-D3(BJ) against ωB97M-V": {"on_each_member's_sign": {"agree": 4, "disagree": 0}, "on_each_pair's_order": {"agree": 3, "disagree": 0, "too_close_to_tell": 3}, "mean_difference": 25.2, "mean_absolute_difference_as_percent_of_the_mean_size": 61.5, "mean_absolute_difference_in_changes_between_members_as_percent_of_their_mean_size": 28.9}, "CCSD(T) against ωB97M-V": {"on_each_member's_sign": {"agree": 4, "disagree": 0}, "on_each_pair's_order": {"agree": 3, "disagree": 0, "too_close_to_tell": 3}, "mean_difference": 4.63, "mean_absolute_difference_as_percent_of_the_mean_size": 11.3, "mean_absolute_difference_in_changes_between_members_as_percent_of_their_mean_size": 12.9}, "ωB97M-V in C-PCM against ωB97M-V": {"on_each_member's_sign": {"agree": 4, "disagree": 0}, "on_each_pair's_order": {"agree": 3, "disagree": 0, "too_close_to_tell": 3}, "mean_difference": 1.33, "mean_absolute_difference_as_percent_of_the_mean_size": 17.5, "mean_absolute_difference_in_changes_between_members_as_percent_of_their_mean_size": 44.1}}}]}